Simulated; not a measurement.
{"series": "The (001) films of HfSi2 (C49)", "what_changes": "the thickness", "about": "These values are gathered from the members' own records, and the series may have further members that aren't given here. A pair of members is compared in the methods that have both. The methods disagree on it if two put it in opposite orders, each by more than any stated margin, and it's otherwise too close to tell if one is within that margin. Signs are counted likewise. A percentage is null where the mean size is within the margin. Agreement between methods doesn't show that they're right.", "quantities": [{"quantity": "the ballistic conductance per area along [100], in 1/(fΩ m²)", "methods_and_checks": ["Plane-wave DFT in VASP, for perfect, free-standing cuts through the crystal, relaxed in r²SCAN in their shortest repeat, and scaled to each other method's lattice. PBEsol+SOC has spin–orbit coupling. Sizes are nominal. The ballistic conductance counts the open channels at 300 K, and isn't a resistivity. It hasn't been checked against measurements."], "members": [{"member": "0.55 nm, of Hf3Si6", "r²SCAN": 0.784, "PBEsol": 0.789, "RPBE": 0.775, "PBEsol+SOC": 0.762}, {"member": "0.73 nm, of Hf4Si8", "r²SCAN": 0.415, "PBEsol": 0.436, "RPBE": 0.41, "PBEsol+SOC": 0.434}, {"member": "1.09 nm, of Hf6Si12", "r²SCAN": 0.348, "PBEsol": 0.361, "RPBE": 0.352, "PBEsol+SOC": 0.344}, {"member": "1.82 nm, of Hf10Si20", "r²SCAN": 0.27, "PBEsol": 0.277, "RPBE": 0.258, "PBEsol+SOC": 0.25}], "agreement": {"margin": 0.01, "all methods": {"on_each_member's_sign": {"agree": 4, "disagree": 0}, "on_each_pair's_order": {"agree": 6, "disagree": 0}}, "PBEsol against r²SCAN": {"on_each_member's_sign": {"agree": 4, "disagree": 0}, "on_each_pair's_order": {"agree": 6, "disagree": 0}, "mean_difference": 0.0115, "mean_absolute_difference_as_percent_of_the_mean_size": 2.5, "mean_absolute_difference_in_changes_between_members_as_percent_of_their_mean_size": 3.4}, "RPBE against r²SCAN": {"on_each_member's_sign": {"agree": 4, "disagree": 0}, "on_each_pair's_order": {"agree": 6, "disagree": 0}, "mean_difference": -0.0055, "mean_absolute_difference_as_percent_of_the_mean_size": 1.7, "mean_absolute_difference_in_changes_between_members_as_percent_of_their_mean_size": 3.2}, "PBEsol+SOC against r²SCAN": {"on_each_member's_sign": {"agree": 4, "disagree": 0}, "on_each_pair's_order": {"agree": 6, "disagree": 0}, "mean_difference": -0.00675, "mean_absolute_difference_as_percent_of_the_mean_size": 3.6, "mean_absolute_difference_in_changes_between_members_as_percent_of_their_mean_size": 8.6}}}, {"quantity": "the ballistic conductance per area along [1-10], in 1/(fΩ m²)", "methods_and_checks": ["Plane-wave DFT in VASP, for perfect, free-standing cuts through the crystal, relaxed in r²SCAN in their shortest repeat, and scaled to each other method's lattice. PBEsol+SOC has spin–orbit coupling. Sizes are nominal. The ballistic conductance counts the open channels at 300 K, and isn't a resistivity. It hasn't been checked against measurements."], "members": [{"member": "0.55 nm, of Hf3Si6", "r²SCAN": 0.572, "PBEsol": 0.591, "RPBE": 0.572, "PBEsol+SOC": 0.566}, {"member": "0.73 nm, of Hf4Si8", "r²SCAN": 0.508, "PBEsol": 0.515, "RPBE": 0.498, "PBEsol+SOC": 0.511}, {"member": "1.09 nm, of Hf6Si12", "r²SCAN": 0.28, "PBEsol": 0.283, "RPBE": 0.285, "PBEsol+SOC": 0.275}, {"member": "1.82 nm, of Hf10Si20", "r²SCAN": 0.189, "PBEsol": 0.185, "RPBE": 0.184, "PBEsol+SOC": 0.176}], "agreement": {"margin": 0.007, "all methods": {"on_each_member's_sign": {"agree": 4, "disagree": 0}, "on_each_pair's_order": {"agree": 6, "disagree": 0}}, "PBEsol against r²SCAN": {"on_each_member's_sign": {"agree": 4, "disagree": 0}, "on_each_pair's_order": {"agree": 6, "disagree": 0}, "mean_difference": 0.00625, "mean_absolute_difference_as_percent_of_the_mean_size": 2.1, "mean_absolute_difference_in_changes_between_members_as_percent_of_their_mean_size": 5.3}, "RPBE against r²SCAN": {"on_each_member's_sign": {"agree": 4, "disagree": 0}, "on_each_pair's_order": {"agree": 6, "disagree": 0}, "mean_difference": -0.0025, "mean_absolute_difference_as_percent_of_the_mean_size": 1.3, "mean_absolute_difference_in_changes_between_members_as_percent_of_their_mean_size": 3.6}, "PBEsol+SOC against r²SCAN": {"on_each_member's_sign": {"agree": 4, "disagree": 0}, "on_each_pair's_order": {"agree": 6, "disagree": 0}, "mean_difference": -0.00525, "mean_absolute_difference_as_percent_of_the_mean_size": 1.7, "mean_absolute_difference_in_changes_between_members_as_percent_of_their_mean_size": 3.6}}}, {"quantity": "the excess energy over the bulk and any surplus element, for the nominal surface, as a mean of both faces, in J/m²", "methods_and_checks": ["Plane-wave DFT in VASP, for perfect, free-standing cuts through the crystal, relaxed in r²SCAN in their shortest repeat, and scaled to each other method's lattice. PBEsol+SOC has spin–orbit coupling. Sizes are nominal. The ballistic conductance counts the open channels at 300 K, and isn't a resistivity. It hasn't been checked against measurements."], "members": [{"member": "0.55 nm, of Hf3Si6", "r²SCAN": 1.74, "PBEsol": 1.88, "RPBE": 1.48}, {"member": "0.73 nm, of Hf4Si8", "r²SCAN": 1.58, "PBEsol": 1.75, "RPBE": 1.34}, {"member": "1.09 nm, of Hf6Si12", "r²SCAN": 1.54, "PBEsol": 1.7, "RPBE": 1.3}, {"member": "1.82 nm, of Hf10Si20", "r²SCAN": 1.51, "PBEsol": 1.67, "RPBE": 1.27}], "agreement": {"margin": 0.03, "all methods": {"on_each_member's_sign": {"agree": 4, "disagree": 0}, "on_each_pair's_order": {"agree": 5, "disagree": 0, "too_close_to_tell": 1}}, "PBEsol against r²SCAN": {"on_each_member's_sign": {"agree": 4, "disagree": 0}, "on_each_pair's_order": {"agree": 5, "disagree": 0, "too_close_to_tell": 1}, "mean_difference": 0.157, "mean_absolute_difference_as_percent_of_the_mean_size": 9.9, "mean_absolute_difference_in_changes_between_members_as_percent_of_their_mean_size": 12.3}, "RPBE against r²SCAN": {"on_each_member's_sign": {"agree": 4, "disagree": 0}, "on_each_pair's_order": {"agree": 5, "disagree": 0, "too_close_to_tell": 1}, "mean_difference": -0.245, "mean_absolute_difference_as_percent_of_the_mean_size": 15.4, "mean_absolute_difference_in_changes_between_members_as_percent_of_their_mean_size": 8.2}}}]}